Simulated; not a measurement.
{"series": "Local modes of v_As–H_i(0) across hosts", "what_changes": "the host", "about": "These values are gathered from the members' own records, and the series may have further members that aren't given here. A pair of members is compared in the methods that have both. The methods disagree on it if two put it in opposite orders, each by more than any stated margin, and it's otherwise too close to tell if one is within that margin. Signs are counted likewise. A percentage is null where the mean size is within the margin. Agreement between methods doesn't show that they're right.", "quantities": [{"quantity": "the harmonic wavenumber of the highest local vibrational mode of the defect's light atoms and their neighbours, in cm⁻¹", "methods_and_checks": ["Plane-wave PAW DFT in VASP, by finite displacements, in cells of 64 to 224 sites. Each method relaxes the defect itself, on one fixed lattice. A mode counts as local only outside the host's phonon bands, so a defect with none may still vibrate faster than one whose mode lies in a gap between them. Another method's value is for the mode that is highest in r²SCAN, though it may not be that method's own highest. It's r²SCAN's value times their ratio, which may be from a smaller cell or fewer k-points. A small v is a vacancy. For modes of H, r²SCAN passed a check against 43 measured lines, mostly stretches, in Si, Ge, III–V and II–VI compounds and oxides. Taking the anharmonic fundamental where one is given, it was 3.3% off on average and 12% at worst, and its changes between defects in one host were 15% off, with the right sign in all 61 that were over 3%. Ten of those stretches have only a harmonic value, which was 5% too high on average. With the same anharmonic shifts, HSE06 was about 4% off (mostly too high), PBEsol 6% (mostly too low) and RPBE 3%."], "members": [{"member": "In₀.₅Ga₀.₅As, with In and Ga in alternate (001) planes (the real alloy is mostly random)", "note": "In r²SCAN it lies 604% above the host's phonon bands. The light atom with the largest share is H (99%), which is nearest to Ga at 1.56 Å. Its form may be metastable in r²SCAN.", "r²SCAN": 1880.0, "HSE06": 1893.0, "PBEsol": 1766.0, "RPBE": 1806.0}, {"member": "zinc-blende AlAs", "note": "In r²SCAN it lies 172% above the host's phonon bands. The light atom with the largest share is H (99%), which is nearest to Al at 1.83 Å and Al at 1.84 Å. It's sensitive to the cell's size.", "r²SCAN": 1099.0, "PBEsol": 1146.0, "RPBE": 1162.0}, {"member": "zinc-blende GaAs", "note": "In r²SCAN it lies 531% above the host's phonon bands. The light atom with the largest share is H (99%), which is nearest to Ga at 1.57 Å.", "r²SCAN": 1798.0, "HSE06": 1797.0, "PBEsol": 1696.0, "RPBE": 1728.0}], "agreement": {"margin": 10.0, "all methods": {"on_each_member's_sign": {"agree": 3, "disagree": 0}, "on_each_pair's_order": {"agree": 3, "disagree": 0}}, "PBEsol against r²SCAN": {"on_each_member's_sign": {"agree": 3, "disagree": 0}, "on_each_pair's_order": {"agree": 3, "disagree": 0}, "mean_difference": -56.3, "mean_absolute_difference_as_percent_of_the_mean_size": 5.5, "mean_absolute_difference_in_changes_between_members_as_percent_of_their_mean_size": 20.6}, "RPBE against r²SCAN": {"on_each_member's_sign": {"agree": 3, "disagree": 0}, "on_each_pair's_order": {"agree": 3, "disagree": 0}, "mean_difference": -27.0, "mean_absolute_difference_as_percent_of_the_mean_size": 4.3, "mean_absolute_difference_in_changes_between_members_as_percent_of_their_mean_size": 17.5}, "HSE06 against r²SCAN": {"on_each_member's_sign": {"agree": 2, "disagree": 0}, "on_each_pair's_order": {"agree": 1, "disagree": 0}, "mean_difference": 6.0, "mean_absolute_difference_as_percent_of_the_mean_size": 0.4, "mean_absolute_difference_in_changes_between_members_as_percent_of_their_mean_size": 17.1}}}]}